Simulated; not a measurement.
{"series": "Wet etching by H₃O⁺ (hydrolysis), with 6 further water molecules: Si–NHSiH₃, with NH₂ or F on the centre", "what_changes": "the number of F groups on the centre", "about": "These values are gathered from the members' own records, and the series may have further members that aren't given here. A pair of members is compared in the methods that have both. The methods disagree on it if two put it in opposite orders, each by more than any stated margin, and it's otherwise too close to tell if one is within that margin. Signs are counted likewise. A percentage is null where the mean size is within the margin. Agreement between methods doesn't show that they're right.", "quantities": [{"quantity": "the free-energy barrier at 25 °C, in kJ/mol, as the largest rise from the separate reactants, their complex or an intermediate", "methods_and_checks": ["Each cluster is a free molecule, whose name gives the bond that breaks after a dash, or as atoms 1 and 2 of its SMILES, and one step's rate isn't a film's etch rate. The functionals' values are def2-TZVPD single points by PySCF 2.15.1, in SMD water unless another continuum is named, on B3LYP-D4's structures, which a learned potential proposed, and with B3LYP-D4's vibrations. Any CCSD(T) is Psi4 1.11's DLPNO, with MP2's correction to the basis limit and ωB97M-V's solvation. The separate reactants are the cluster alone, and the etchant with its waters, each at 1 mol/L but for water, which is pure. Every method's barrier is along the path whose top is the lowest found by ωB97M-V, though it may start from a minimum beside that path, and every method's highest free energy is on that same path, which needn't be the lowest by the other methods. These calculations missed their check against measurements. ωB97M-V's barriers are 13 kJ/mol (17%) off on average for molecules in water, and order 49 of 53 clearly different pairs rightly, but its differences are about as far off as the measured ones are large. Against films' etch rates it's 27 kJ/mol (30%) off for Si, Ge and their compounds, and 44 (54%) too low for metals' oxides. It orders only 24 of 35 clear pairs of films rightly, and wrongly makes nitride faster than silica in dilute HF, and Ge slower than Si in H₂O₂.", "Water's own path also runs in such a bath, so a barrier above water's doesn't mean that this etchant slows the step."]}, {"quantity": "the path's highest free energy above the separate reactants at 25 °C, in kJ/mol", "methods_and_checks": ["Each cluster is a free molecule, whose name gives the bond that breaks after a dash, or as atoms 1 and 2 of its SMILES, and one step's rate isn't a film's etch rate. The functionals' values are def2-TZVPD single points by PySCF 2.15.1, in SMD water unless another continuum is named, on B3LYP-D4's structures, which a learned potential proposed, and with B3LYP-D4's vibrations. Any CCSD(T) is Psi4 1.11's DLPNO, with MP2's correction to the basis limit and ωB97M-V's solvation. The separate reactants are the cluster alone, and the etchant with its waters, each at 1 mol/L but for water, which is pure. Every method's barrier is along the path whose top is the lowest found by ωB97M-V, though it may start from a minimum beside that path, and every method's highest free energy is on that same path, which needn't be the lowest by the other methods. These calculations missed their check against measurements. ωB97M-V's barriers are 13 kJ/mol (17%) off on average for molecules in water, and order 49 of 53 clearly different pairs rightly, but its differences are about as far off as the measured ones are large. Against films' etch rates it's 27 kJ/mol (30%) off for Si, Ge and their compounds, and 44 (54%) too low for metals' oxides. It orders only 24 of 35 clear pairs of films rightly, and wrongly makes nitride faster than silica in dilute HF, and Ge slower than Si in H₂O₂.", "Water's own path also runs in such a bath, so a barrier above water's doesn't mean that this etchant slows the step."], "members": [{"member": "Si(NH₂)₂F–NHSiH₃", "ωB97M-V": 13.7, "PBE0-D3(BJ)": 19.5, "r²SCAN-D4": 15.5, "LC-ωPBE-D3(BJ)": 20.9, "ωB97M-V in C-PCM": 11.0}, {"member": "SiF₃–NHSiH₃", "ωB97M-V": 40.2, "PBE0-D3(BJ)": 40.7, "r²SCAN-D4": 35.0, "LC-ωPBE-D3(BJ)": 45.1, "ωB97M-V in C-PCM": 49.8}], "agreement": {"margin": 4.0, "all methods": {"on_each_member's_sign": {"agree": 2, "disagree": 0}, "on_each_pair's_order": {"agree": 1, "disagree": 0}}, "PBE0-D3(BJ) against ωB97M-V": {"on_each_member's_sign": {"agree": 2, "disagree": 0}, "on_each_pair's_order": {"agree": 1, "disagree": 0}, "mean_difference": 3.15, "mean_absolute_difference_as_percent_of_the_mean_size": 11.7, "mean_absolute_difference_in_changes_between_members_as_percent_of_their_mean_size": 20.0}, "r²SCAN-D4 against ωB97M-V": {"on_each_member's_sign": {"agree": 2, "disagree": 0}, "on_each_pair's_order": {"agree": 1, "disagree": 0}, "mean_difference": -1.7, "mean_absolute_difference_as_percent_of_the_mean_size": 13.0, "mean_absolute_difference_in_changes_between_members_as_percent_of_their_mean_size": 26.4}, "LC-ωPBE-D3(BJ) against ωB97M-V": {"on_each_member's_sign": {"agree": 2, "disagree": 0}, "on_each_pair's_order": {"agree": 1, "disagree": 0}, "mean_difference": 6.05, "mean_absolute_difference_as_percent_of_the_mean_size": 22.4, "mean_absolute_difference_in_changes_between_members_as_percent_of_their_mean_size": 8.7}, "ωB97M-V in C-PCM against ωB97M-V": {"on_each_member's_sign": {"agree": 2, "disagree": 0}, "on_each_pair's_order": {"agree": 1, "disagree": 0}, "mean_difference": 3.45, "mean_absolute_difference_as_percent_of_the_mean_size": 22.8, "mean_absolute_difference_in_changes_between_members_as_percent_of_their_mean_size": 46.4}}}]}